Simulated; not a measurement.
{"formula": "Fr3Mg2F7", "space_group": "I4/mmm", "property": "effective masses", "method": {"name": "r²SCAN without spin–orbit coupling or phonons, as the bare bands' conductivity masses, averaged over each edge's carriers at 300 K", "program": "The DFT code and BoltzTraP2 26.3.1", "known_error": "In our tests against HSE06 with spin–orbit coupling, r²SCAN's mean masses were 8% off for the electrons of 12 semiconductors and 13% off for the holes of nine, which were mostly too light."}, "notes": ["A carrier's mass is the harmonic mean over directions.", "The distance to the next band is the least at one k-point, among the states within 0.1 eV of the edge.", "Spin–orbit coupling on its heavy atoms can change the masses markedly.", "Values are capped at 50 mₑ. A heavier mass is only rough, and the interpolation's noise can make it far too light.", "Coordinates of k are in the reciprocal axes of the conventional cell.", "The remaining notes are on the crystal's structure and ground state.", "Nearly all the compounds of Fr from which the hull is built are copies of like elements' compounds, so a missing competing phase is likelier than usual.", "The gap of a halide in r²SCAN is typically 25 to 35% too narrow, by our tests.", "With spin–orbit coupling a gap in r²SCAN is usually too narrow, so it needn't be nearer the real one than the gap without."], "values": {"electron_mass_mₑ": 0.42, "electron_masses_by_direction_mₑ": {"in the ab plane": 0.41, "along c": 0.46}, "electron_density_of_states_mass_mₑ": 0.41, "effective_density_of_conduction_states_at_300_K_per_cm3": 6.7e+18, "conduction_bottom_at": "Γ", "distance_to_the_next_conduction_band_eV": 0.75, "hole_mass_mₑ": 2.8, "hole_masses_by_direction_mₑ": {"in the ab plane": 1.9, "along c": "over 50"}, "hole_density_of_states_mass_mₑ": 11, "effective_density_of_valence_states_at_300_K_per_cm3": 9.5e+20, "valence_top_at": "zone-boundary point k = (0.5, 0.5, 0)", "distance_to_the_next_valence_band_eV": 0.0}, "structure": {"cell": {"a": 4.243, "c": 23.793}, "sites": [["Fr", "2a", 0, 0, 0], ["Fr", "4e", 0, 0, 0.1862], ["Mg", "4e", 0, 0, 0.4114], ["F", "2b", 0, 0, 0.5], ["F", "4e", 0, 0, 0.3291], ["F", "8g", 0, 0.5, 0.0908]], "relaxed_in": "r²SCAN", "starting_structure": "a guess, made by putting other elements into another crystal's structure, with its cell estimated from like compounds, by learned potentials and a fit to DFT's volumes"}, "ground_state": {"method": "r²SCAN", "program": "dft", "energy_above_hull_meV_per_atom": 48, "magnetic_order": "none"}, "notes_on_the_results": {"notes": ["Holes, whose edge lies at the zone-boundary point k = (0.5, 0.5, 0): 1.90 mₑ in the ab plane and 120 along c, with a harmonic mean of 2.83. Their density-of-states mass, with all bands and valleys, is 11.3 mₑ. At the edge's own wavevector, the next band lies 0.01 eV lower. Among the states within 0.1 eV of the edge, that vertical distance falls to zero."]}, "run_times": {"this_property": ["r²SCAN single point with band energies, 3 runs (12 atoms, 49 k-points): from 11 s (bands at 1 k-point) to 23 s (bands at 45 k-points) on 4 vCPUs (Intel Xeon), summing to 52 s.", "r²SCAN single point with band energies, 4 runs (12 atoms, 49 k-points): from 15 s (bands at 252 k-points) to 43 s (bands at 320 k-points) on 16 vCPUs (Intel Xeon), summing to 1.8 min.", "BoltzTraP2, band interpolation and Boltzmann transport (12 atoms, 10 bands, 487 irreducible k-points): 15 s on 4 vCPUs (AMD EPYC).", "Together these used 34 vCPU-minutes."]}}